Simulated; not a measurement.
{"material": "P2₁/c HfO₂(10-1) on I4₁/a SrZnF₄(101)", "family": "junctions of semiconductors and insulators", "design": {"substrate": "SrZnF4", "film": "HfO2", "fit": 1}, "method": "One abrupt interface between two stoichiometric slabs in vacuum, at 0 K, with the film strained to the substrate. Indices are on the axes of each space group's standard setting. Each crystal was relaxed beforehand in r²SCAN+rVV10 in VASP. The learned potential PET-MAD ranked its faces and endings, and with D3 chose the arrangement, and but for magnetic metals and some other magnets set the film's thinning and inner displacements and each slab's far face, which DFT holds as they are. r²SCAN+rVV10 in our DFT code (PAW, 480 eV, dipole correction) relaxed up to 6 Å on each side of the interface, and the same atoms of each slab alone, for up to three pairs of endings. The values are those of the pair with the highest work of separation less the cost of its two cuts, which is the potential's less what the bare slabs gain in DFT. Band edges are those of the unstrained bulk crystals in HSE06, plus any spin–orbit shift from r²SCAN in VASP, lined up by the atoms' potentials in each slab's middle, and followed to the interface along any field there.", "check_against_measurements": {"summary": "The valence offsets were compared with published measurements on 103 pairs, whatever face was measured, and the conduction offsets on 40, many of them derived from measured gaps. They were 0.91 and 0.93 eV off (root mean square). Half of the valence offsets were within 0.38 eV, but 19 missed by over 1 eV, and the worst by 3.9 eV. Sorted afterwards, those with a face that is said to be made neutral by a partly filled plane, or with a warning of a field, did no better than predicting no change, and those with a gap of over 6 eV were about 1.2 eV off. The work and the dipole are unchecked. About a fifth of the library was added after this comparison: most of its magnets, ordered alloys and semimetals, every crystal of over 24 atoms, and those with Pr, Nd or a noble gas.", "properties": {"valence offset": {"bar": "missed, with a mean error in a change of 0.92 eV, against a bar of 0.35 and 1.76 for predicting no change", "least_change_taken_as_resolved": "0.95 eV"}, "conduction offset": {"bar": "missed, with a mean error in a change of 0.70 eV, against a bar of 0.35 and 1.42 for predicting no change", "least_change_taken_as_resolved": "0.95 eV"}}}, "known_limit": "Our DFT code often warns that a k-mesh, which is shifted off Γ, lacks the crystal's symmetry. For 107 bulk crystals with that warning, the HSE06 gaps were within 0.1 eV of VASP's. Its effect on the slabs is untested.", "warnings": ["Nothing tests how far the two crystals would react in time, or whether this interface could be grown. Other faces, endings or oxygen contents can give very different values."], "caution": "Some of these results are doubtful; see the notes after them.", "substrate": {"formula": "SrZnF4", "space_group": "I4_1/a", "lattice_lengths_A": [5.427, 5.427, 11.55], "face": "(101)", "cells_in_the_ending": 1, "outer_planes_before_relaxing": "F, Zn at 0.4 Å, F at 0.8 Å, F at 1.2 Å", "on_the_relaxed_bare_face": "each element's outermost atom lies at a depth of 0.0 Å for F, 0.8 Å for Zn and 1.4 Å for Sr", "hse06_gap_eV": 7.66, "r2scan_rvv10_gap_without_spin_orbit_coupling_eV": 5.89, "spin_orbit_coupling_included": true, "bare_ionisation_energy_eV": 9.94, "bare_electron_affinity_eV": 2.29}, "film": {"formula": "HfO2", "space_group": "P2_1/c", "lattice_lengths_A": [5.093, 5.17, 5.267], "face": "(10-1)", "cells_in_the_ending": 1, "outer_planes_before_relaxing": "O, HfO at 0.7 Å, HfO at 1.1 Å, O₂ at 1.9 Å (the cut goes through a plane of O₂, and leaves it partly filled, with O)", "on_the_relaxed_bare_face": "each element's outermost atom lies at a depth of 0.0 Å for O and 1.0 Å for Hf", "note": "The lattice lengths are the unstrained crystal's, and the bare levels the strained film's.", "hse06_gap_eV": 5.67, "r2scan_rvv10_gap_without_spin_orbit_coupling_eV": 4.57, "spin_orbit_coupling_included": true, "bare_ionisation_energy_eV": 7.84, "bare_electron_affinity_eV": 2.18}, "fit": "2 cells of HfO₂(10-1) on 2 of SrZnF₄(101), with [010] along [010], in 69.3 Å² and 216 atoms; the film is strained by +5.0% and −4.8% in the plane and −0.7% along its normal", "values": {"valence_offset_eV": 2.6, "conduction_offset_eV": 0.61, "work_of_separation_J_per_m2": 1.51, "shortest_distance_across_A": 1.93, "interface_dipole_eV": 0.5, "alignment": "staggered (type II), with the lower conduction edge in SrZnF₄ and the higher valence edge in HfO₂"}, "standard_errors": {}, "definitions": {"valence_offset_eV": "The film's valence edge less the substrate's.", "conduction_offset_eV": "The film's conduction edge less the substrate's.", "work_of_separation_J_per_m2": "The energy to part the interface into two relaxed slabs, with the film still strained.", "shortest_distance_across_A": "The shortest distance between an atom of the substrate and one of the film.", "interface_dipole_eV": "How far joining raises the film's levels against the substrate's, from where a common vacuum level puts them."}, "search": ["the learned potential PET-MAD, with D3's dispersion, relaxed 32 placings, and has a work of separation of 1.55 J/m² for this one", "SrZnF₄ ends, before relaxing and in one cell of its face, in F, Zn at 0.4 Å, F at 0.8 Å, F at 1.2 Å", "HfO₂ ends, before relaxing and in one cell of its face, in O, HfO at 0.7 Å, HfO at 1.1 Å, O₂ at 1.9 Å (the cut goes through a plane of O₂, and leaves it partly filled, with O)"], "other_endings": [], "bonding": "shortest distance across 1.93 Å (O–Zn, the film's atom first); contacts within 1.17 times their covalent radii and 0.7 Å of both atoms' shortest: O–Zn 4.3 per nm² at 1.93–2.08 Å, Hf–F 5.8 per nm² at 2.12–2.23 Å, O–Sr 2.9 per nm² at 2.30–2.65 Å", "structure": {"cell_A": [[5.427, 0.0, 0.0], [0.0, 12.762, 0.0], [0.0, 0.0, 53.76]], "symbols": "F Zn F F Sr F F Sr F F Zn F F Zn F F Sr F F Sr F F Zn F F Zn F F Sr F F Sr F F Zn F F Zn F F Sr F F Sr F F Zn F F Zn F F Sr F F Sr F F Zn F F Zn F F Sr F F Sr F F Zn F F Zn F F Sr F F Sr F F Zn F F Zn F F Sr F F Sr F F Zn F O Hf O O Hf O O Hf O O Hf O O Hf O O Hf O O Hf O O Hf O O Hf O O Hf O O Hf O O Hf O O Hf O O Hf O O Hf O O Hf O O Hf O O Hf O O Hf O O Hf O O Hf O O Hf O O Hf O O Hf O O Hf O O Hf O O Hf O O Hf O O Hf O O Hf O O Hf O O Hf O O Hf O O Hf O O Hf O O Hf O O Hf O O Hf O O Hf O O Hf O", "substrate_atoms": 96, "positions_from_the_learned_potential_A": [[4.4, 0.72, 7.34], [5.37, 2.12, 8.12], [1.28, 3.64, 8.11], [4.2, 3.66, 8.35], [0.18, 5.72, 8.72], [1.43, 1.21, 8.98], [4.24, 1.17, 9.99], [2.67, 3.14, 10.07], [3.73, 5.38, 10.51], [0.99, 4.76, 10.86], [0.09, 0.46, 11.28], [1.32, 1.88, 11.7], [4.05, 3.1, 12.12], [0.0, 4.38, 12.48], [4.52, 0.29, 12.92], [4.52, 5.87, 13.29], [2.71, 1.77, 13.71], [1.37, 3.86, 13.73], [4.06, 3.44, 14.92], [2.71, 5.53, 14.94], [0.91, 1.43, 15.36], [3.62, 0.63, 15.73], [0.0, 2.92, 16.17], [1.37, 4.21, 16.56], [4.06, 5.39, 17.0], [2.71, 0.31, 17.4], [4.52, 2.59, 17.83], [1.8, 1.79, 18.21], [2.71, 4.07, 18.62], [1.37, 6.17, 18.65], [4.06, 5.75, 19.83], [5.43, 1.46, 19.85], [0.91, 3.74, 20.27], [3.62, 2.94, 20.64], [0.01, 5.23, 21.04], [4.16, 0.14, 21.49], [1.45, 1.31, 21.84], [2.78, 2.6, 22.34], [4.49, 4.82, 22.67], [1.82, 4.09, 23.1], [0.22, 12.71, 23.45], [4.04, 1.93, 23.7], [1.54, 1.75, 24.61], [5.39, 3.71, 24.68], [1.22, 5.88, 25.51], [3.92, 5.46, 25.5], [3.0, 0.97, 25.73], [3.29, 2.68, 26.66], [1.69, 7.1, 7.34], [2.65, 8.51, 8.12], [3.99, 10.02, 8.11], [1.49, 10.04, 8.35], [2.89, 12.1, 8.72], [4.15, 7.59, 8.98], [1.52, 7.55, 9.99], [5.38, 9.52, 10.07], [1.02, 11.76, 10.51], [3.7, 11.14, 10.86], [2.8, 6.84, 11.28], [4.04, 8.26, 11.7], [1.34, 9.48, 12.12], [2.71, 10.76, 12.48], [1.8, 6.67, 12.92], [1.8, 12.25, 13.29], [0.0, 8.15, 13.71], [4.08, 10.24, 13.73], [1.35, 9.82, 14.92], [5.43, 11.91, 14.94], [3.62, 7.81, 15.36], [0.91, 7.01, 15.73], [2.71, 9.3, 16.17], [4.08, 10.59, 16.56], [1.35, 11.77, 17.0], [0.0, 6.69, 17.4], [1.8, 8.97, 17.83], [4.52, 8.17, 18.21], [0.0, 10.45, 18.62], [4.08, 12.55, 18.65], [1.35, 12.13, 19.83], [2.71, 7.84, 19.85], [3.62, 10.12, 20.27], [0.91, 9.32, 20.64], [2.78, 11.67, 21.0], [1.31, 6.56, 21.51], [4.1, 7.65, 21.91], [0.08, 8.87, 22.33], [2.09, 11.34, 22.78], [4.76, 10.42, 23.18], [2.71, 6.34, 23.51], [1.52, 8.5, 23.55], [4.08, 8.02, 24.66], [2.89, 10.13, 24.78], [4.15, 12.28, 25.26], [1.56, 12.15, 25.52], [4.14, 7.21, 26.38], [3.48, 9.19, 27.05], [4.05, 12.48, 46.42], [3.95, 4.4, 45.39], [2.89, 2.57, 45.55], [5.42, 2.9, 45.31], [4.25, 1.15, 45.04], [4.81, 11.9, 44.04], [2.13, 4.73, 44.49], [1.59, 2.78, 43.87], [2.69, 0.91, 43.63], [0.13, 1.34, 43.32], [1.2, 12.24, 43.07], [0.72, 3.93, 42.39], [3.4, 3.03, 42.56], [3.89, 1.16, 41.76], [2.85, 12.03, 41.63], [0.02, 12.5, 41.29], [4.41, 4.23, 41.24], [4.94, 2.34, 40.49], [2.23, 1.38, 40.51], [1.68, 12.24, 39.8], [2.73, 3.99, 39.67], [0.13, 4.46, 39.37], [1.18, 2.58, 39.24], [0.63, 0.68, 38.53], [3.34, 12.49, 38.55], [3.89, 4.2, 37.84], [2.84, 2.33, 37.71], [0.01, 2.8, 37.41], [4.39, 0.92, 37.28], [4.94, 11.78, 36.57], [2.23, 4.45, 36.59], [1.68, 2.55, 35.87], [2.73, 0.67, 35.75], [0.13, 1.14, 35.45], [1.18, 12.03, 35.32], [0.63, 3.74, 34.61], [3.34, 2.79, 34.63], [3.89, 0.89, 33.91], [2.84, 11.77, 33.78], [0.01, 12.24, 33.48], [4.39, 3.99, 33.36], [4.94, 2.08, 32.64], [2.23, 1.13, 32.67], [1.69, 12.01, 31.91], [2.74, 3.73, 31.81], [0.15, 4.2, 31.53], [1.17, 2.31, 31.38], [0.64, 0.43, 30.62], [3.38, 12.28, 30.71], [3.92, 3.97, 30.01], [2.85, 2.09, 29.82], [0.02, 2.57, 29.54], [4.34, 0.69, 29.28], [4.96, 5.19, 28.75], [2.28, 4.28, 28.82], [1.62, 2.32, 28.06], [2.71, 0.46, 27.77], [0.19, 0.9, 27.61], [1.12, 11.79, 27.57], [0.8, 3.63, 26.83], [4.05, 6.1, 46.42], [3.95, 10.78, 45.39], [2.89, 8.95, 45.55], [5.42, 9.28, 45.31], [4.25, 7.53, 45.04], [4.81, 5.52, 44.04], [2.13, 11.11, 44.49], [1.59, 9.16, 43.87], [2.69, 7.29, 43.63], [0.13, 7.72, 43.32], [1.2, 5.86, 43.07], [0.72, 10.31, 42.39], [3.4, 9.42, 42.56], [3.89, 7.54, 41.76], [2.85, 5.65, 41.63], [0.02, 6.12, 41.29], [4.41, 10.61, 41.24], [4.94, 8.72, 40.49], [2.23, 7.77, 40.51], [1.68, 5.86, 39.8], [2.73, 10.37, 39.67], [0.13, 10.84, 39.37], [1.18, 8.96, 39.24], [0.63, 7.06, 38.53], [3.34, 6.11, 38.55], [3.89, 10.58, 37.84], [2.84, 8.71, 37.71], [0.01, 9.18, 37.41], [4.39, 7.3, 37.28], [4.94, 5.4, 36.57], [2.23, 10.83, 36.59], [1.68, 8.93, 35.87], [2.73, 7.05, 35.75], [0.13, 7.52, 35.45], [1.18, 5.64, 35.32], [0.63, 10.12, 34.61], [3.34, 9.17, 34.63], [3.89, 7.27, 33.91], [2.84, 5.39, 33.78], [0.01, 5.86, 33.48], [4.39, 10.37, 33.36], [4.94, 8.46, 32.64], [2.23, 7.51, 32.67], [1.69, 5.62, 31.94], [2.73, 10.13, 31.84], [0.13, 10.59, 31.52], [1.19, 8.72, 31.4], [0.67, 6.82, 30.65], [3.39, 5.89, 30.75], [3.89, 10.37, 30.02], [2.86, 8.49, 29.88], [0.02, 8.94, 29.56], [4.38, 7.08, 29.42], [4.86, 11.51, 28.67], [2.13, 10.67, 28.92], [1.65, 8.74, 28.08], [2.78, 6.88, 27.83], [0.2, 7.31, 27.61], [1.21, 5.43, 27.57], [1.0, 9.97, 26.67]], "relaxed_positions_A": [[4.4, 0.72, 7.34], [5.37, 2.12, 8.12], [1.28, 3.64, 8.11], [4.2, 3.66, 8.35], [0.18, 5.72, 8.72], [1.43, 1.21, 8.98], [4.24, 1.17, 9.99], [2.67, 3.14, 10.07], [3.73, 5.38, 10.51], [0.99, 4.76, 10.86], [0.09, 0.46, 11.28], [1.32, 1.88, 11.7], [4.05, 3.1, 12.12], [0.0, 4.38, 12.48], [4.52, 0.29, 12.92], [4.52, 5.87, 13.29], [2.71, 1.77, 13.71], [1.37, 3.86, 13.73], [4.06, 3.44, 14.92], [2.71, 5.53, 14.94], [0.91, 1.43, 15.36], [3.62, 0.63, 15.73], [0.0, 2.92, 16.17], [1.37, 4.21, 16.56], [4.06, 5.39, 17.0], [2.71, 0.31, 17.4], [4.52, 2.59, 17.83], [1.8, 1.79, 18.21], [2.71, 4.07, 18.62], [1.37, 6.17, 18.65], [4.06, 5.75, 19.83], [5.43, 1.46, 19.85], [0.91, 3.74, 20.27], [3.62, 2.94, 20.64], [-0.0, 5.22, 21.06], [4.17, 0.13, 21.47], [1.46, 1.3, 21.81], [2.76, 2.61, 22.35], [4.46, 4.82, 22.67], [1.78, 4.11, 23.04], [0.22, 12.73, 23.45], [4.09, 1.95, 23.63], [1.59, 1.76, 24.55], [5.39, 3.71, 24.68], [1.23, 5.89, 25.5], [3.92, 5.47, 25.48], [3.0, 0.97, 25.76], [3.29, 2.68, 26.64], [1.69, 7.1, 7.34], [2.65, 8.51, 8.12], [3.99, 10.02, 8.11], [1.49, 10.04, 8.35], [2.89, 12.1, 8.72], [4.15, 7.59, 8.98], [1.52, 7.55, 9.99], [5.38, 9.52, 10.07], [1.02, 11.76, 10.51], [3.7, 11.14, 10.86], [2.8, 6.84, 11.28], [4.04, 8.26, 11.7], [1.34, 9.48, 12.12], [2.71, 10.76, 12.48], [1.8, 6.67, 12.92], [1.8, 12.25, 13.29], [0.0, 8.15, 13.71], [4.08, 10.24, 13.73], [1.35, 9.82, 14.92], [5.43, 11.91, 14.94], [3.62, 7.81, 15.36], [0.91, 7.01, 15.73], [2.71, 9.3, 16.17], [4.08, 10.59, 16.56], [1.35, 11.77, 17.0], [0.0, 6.69, 17.4], [1.8, 8.97, 17.83], [4.52, 8.17, 18.21], [0.0, 10.45, 18.62], [4.08, 12.55, 18.65], [1.35, 12.13, 19.83], [2.71, 7.84, 19.85], [3.62, 10.12, 20.27], [0.91, 9.32, 20.64], [2.77, 11.65, 21.02], [1.32, 6.55, 21.48], [4.1, 7.65, 21.89], [0.07, 8.88, 22.34], [2.05, 11.32, 22.77], [4.73, 10.45, 23.15], [2.7, 6.35, 23.51], [1.51, 8.5, 23.54], [4.07, 8.03, 24.64], [2.88, 10.14, 24.79], [4.13, 12.29, 25.24], [1.55, 12.18, 25.51], [4.14, 7.22, 26.38], [3.48, 9.18, 27.03], [4.04, 12.49, 46.4], [3.95, 4.41, 45.38], [2.89, 2.57, 45.53], [5.42, 2.91, 45.3], [4.25, 1.16, 45.03], [4.81, 11.91, 44.02], [2.13, 4.74, 44.47], [1.59, 2.79, 43.85], [2.69, 0.92, 43.61], [0.13, 1.35, 43.31], [1.19, 12.25, 43.06], [0.72, 3.94, 42.37], [3.4, 3.04, 42.55], [3.89, 1.17, 41.74], [2.85, 12.04, 41.61], [0.02, 12.5, 41.28], [4.4, 4.23, 41.23], [4.94, 2.35, 40.47], [2.23, 1.39, 40.49], [1.68, 12.25, 39.78], [2.73, 4.0, 39.65], [0.13, 4.47, 39.35], [1.18, 2.59, 39.22], [0.63, 0.69, 38.51], [3.34, 12.49, 38.53], [3.89, 4.21, 37.82], [2.84, 2.33, 37.69], [0.01, 2.81, 37.39], [4.39, 0.93, 37.26], [4.94, 11.79, 36.55], [2.23, 4.46, 36.57], [1.68, 2.55, 35.86], [2.73, 0.68, 35.73], [0.13, 1.15, 35.43], [1.18, 12.03, 35.3], [0.63, 3.75, 34.59], [3.34, 2.8, 34.61], [3.89, 0.89, 33.9], [2.84, 11.78, 33.77], [0.01, 12.25, 33.47], [4.39, 3.99, 33.34], [4.94, 2.09, 32.63], [2.23, 1.14, 32.65], [1.68, 12.02, 31.9], [2.73, 3.74, 31.8], [0.14, 4.21, 31.51], [1.17, 2.32, 31.38], [0.65, 0.44, 30.6], [3.39, 12.29, 30.7], [3.92, 3.98, 30.0], [2.86, 2.1, 29.81], [0.02, 2.58, 29.53], [4.35, 0.7, 29.29], [4.95, 5.2, 28.73], [2.26, 4.29, 28.83], [1.61, 2.33, 28.06], [2.7, 0.47, 27.76], [0.18, 0.92, 27.6], [1.12, 11.79, 27.57], [0.81, 3.64, 26.82], [4.04, 6.11, 46.4], [3.95, 10.79, 45.38], [2.89, 8.95, 45.53], [5.42, 9.29, 45.3], [4.25, 7.54, 45.03], [4.81, 5.53, 44.02], [2.13, 11.12, 44.47], [1.59, 9.17, 43.85], [2.69, 7.3, 43.61], [0.13, 7.73, 43.31], [1.19, 5.87, 43.06], [0.72, 10.32, 42.37], [3.4, 9.42, 42.55], [3.89, 7.55, 41.74], [2.85, 5.66, 41.61], [0.02, 6.12, 41.28], [4.4, 10.61, 41.23], [4.94, 8.73, 40.47], [2.23, 7.77, 40.49], [1.68, 5.87, 39.78], [2.73, 10.38, 39.65], [0.13, 10.85, 39.35], [1.18, 8.97, 39.22], [0.63, 7.07, 38.51], [3.34, 6.11, 38.53], [3.89, 10.59, 37.82], [2.84, 8.72, 37.69], [0.01, 9.19, 37.39], [4.39, 7.31, 37.26], [4.94, 5.41, 36.55], [2.23, 10.84, 36.57], [1.68, 8.93, 35.86], [2.73, 7.06, 35.73], [0.13, 7.53, 35.43], [1.18, 5.65, 35.3], [0.63, 10.13, 34.59], [3.34, 9.18, 34.61], [3.89, 7.27, 33.9], [2.84, 5.4, 33.77], [0.01, 5.87, 33.47], [4.39, 10.37, 33.34], [4.94, 8.47, 32.63], [2.23, 7.52, 32.65], [1.68, 5.62, 31.93], [2.72, 10.13, 31.82], [0.13, 10.6, 31.51], [1.19, 8.73, 31.39], [0.68, 6.83, 30.64], [3.4, 5.9, 30.75], [3.89, 10.37, 30.01], [2.86, 8.5, 29.86], [0.02, 8.95, 29.54], [4.38, 7.08, 29.43], [4.85, 11.52, 28.66], [2.13, 10.68, 28.91], [1.65, 8.75, 28.07], [2.77, 6.89, 27.82], [0.2, 7.32, 27.6], [1.21, 5.43, 27.57], [1.01, 9.98, 26.66]], "largest_force_eV_per_A": 0.044}, "notes_on_the_results": {"warnings": ["HfO₂'s bare levels, and so the dipole, are those of its partly filled plane, and may be far from a real surface's. So may the line-up, where the crystals hardly bond.", "The joined cell has rearranged, moving an atom of F in SrZnF₄ by 2.2 Å, and another search could end elsewhere.", "The crystals have begun to react or mix, and the values include that. These atoms have lost at least half of their shortest bonds to their own crystal, and are bonded to the other: 1 F of SrZnF₄ (from Zn to Hf)."]}, "run_times": ["structure search with the learned potential PET-MAD and D3 (216 atoms): 519 s on 16 vCPUs (Intel Xeon).", "r²SCAN+rVV10 potentials and edges of a bulk crystal in our DFT code, 2 runs (12 atoms): 11 to 13 s each on 16 vCPUs (AMD EPYC, Intel Xeon).", "HSE06 band edges of a bulk crystal in our DFT code, 2 runs (12 atoms): 9 to 19 s each on 16 vCPUs (AMD EPYC).", "r²SCAN+rVV10 relaxation of a slab in our DFT code, 3 runs (96 to 216 atoms): 157 to 932 s each on 16 vCPUs (Intel Xeon).", "r²SCAN+rVV10 single point of a slab in our DFT code, 3 runs (96 to 216 atoms): 90 to 819 s each on 16 vCPUs (Intel Xeon)."]}